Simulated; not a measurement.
{"series": "Ordered monolayers: R = 1H,1H,2H,2H-perfluorodecyl; bare rutile TiO₂(110); 2.09 molecules per nm²", "what_changes": "the head", "about": "These values are gathered from the members' own records, and the series may have further members that aren't given here. A pair of members is compared in the methods that have both. The methods disagree on it if two put it in opposite orders, each by more than any stated margin, and it's otherwise too close to tell if one is within that margin. Signs are counted likewise. A percentage is null where the mean size is within the margin. Agreement between methods doesn't show that they're right.", "quantities": [{"quantity": "the energy of the equation, per molecule, in eV", "methods_and_checks": ["Plane-wave PAW DFT in VASP 6.6.1, at 0 K with no vibrations. rev-vdW-DF2 relaxed the structures, and r²SCAN+rVV10, optB88-vdW and BEEF-vdW are single points on those. These calculations missed our marks against measured monolayers, as their changes of work function are off by 69 to 87%, mostly too negative, and their energies are unchecked. A second, harder search of 55 random layers found a packing over 0.1 eV lower for 3 of them, by up to 0.3 eV (16%). It moved their changes of work function, which depend strongly on the packing, by about 0.14 eV (12%) on average, and by up to 1.6 eV."], "members": [{"member": "R–COOH → RCOO* + H*", "rev-vdW-DF2": -2.44, "r²SCAN+rVV10": -2.85, "optB88-vdW": -2.99, "BEEF-vdW": -2.14}, {"member": "R–NH₂ → RNH₂*", "rev-vdW-DF2": -2.03, "r²SCAN+rVV10": -2.33, "optB88-vdW": -2.56, "BEEF-vdW": -1.8}, {"member": "R–OH → RO* + H*", "rev-vdW-DF2": -1.92, "r²SCAN+rVV10": -2.24, "optB88-vdW": -2.46, "BEEF-vdW": -1.73}, {"member": "R–PO(OH)₂ → RPO₃H* + H*", "rev-vdW-DF2": -3.28, "r²SCAN+rVV10": -3.75, "optB88-vdW": -3.86, "BEEF-vdW": -2.75}, {"member": "R–SH → RS* + H*", "rev-vdW-DF2": -1.59, "r²SCAN+rVV10": -1.89, "optB88-vdW": -2.12, "BEEF-vdW": -1.41}, {"member": "R–SO₃H → RSO₃* + H*", "rev-vdW-DF2": -2.86, "r²SCAN+rVV10": -3.33, "optB88-vdW": -3.46, "BEEF-vdW": -2.46}], "agreement": {"margin": 0.1, "all methods": {"on_each_member's_sign": {"agree": 6, "disagree": 0}, "on_each_pair's_order": {"agree": 14, "disagree": 0, "too_close_to_tell": 1}}, "r²SCAN+rVV10 against rev-vdW-DF2": {"on_each_member's_sign": {"agree": 6, "disagree": 0}, "on_each_pair's_order": {"agree": 14, "disagree": 0, "too_close_to_tell": 1}, "mean_difference": -0.378, "mean_absolute_difference_as_percent_of_the_mean_size": 16.1, "mean_absolute_difference_in_changes_between_members_as_percent_of_their_mean_size": 12.4}, "optB88-vdW against rev-vdW-DF2": {"on_each_member's_sign": {"agree": 6, "disagree": 0}, "on_each_pair's_order": {"agree": 14, "disagree": 0, "too_close_to_tell": 1}, "mean_difference": -0.555, "mean_absolute_difference_as_percent_of_the_mean_size": 23.6, "mean_absolute_difference_in_changes_between_members_as_percent_of_their_mean_size": 4.4}, "BEEF-vdW against rev-vdW-DF2": {"on_each_member's_sign": {"agree": 6, "disagree": 0}, "on_each_pair's_order": {"agree": 14, "disagree": 0, "too_close_to_tell": 1}, "mean_difference": 0.305, "mean_absolute_difference_as_percent_of_the_mean_size": 13.0, "mean_absolute_difference_in_changes_between_members_as_percent_of_their_mean_size": 21.0}}}, {"quantity": "the change of work function, in eV", "methods_and_checks": ["Plane-wave PAW DFT in VASP 6.6.1, at 0 K with no vibrations. rev-vdW-DF2 relaxed the structures, and r²SCAN+rVV10, optB88-vdW and BEEF-vdW are single points on those. These calculations missed our marks against measured monolayers, as their changes of work function are off by 69 to 87%, mostly too negative, and their energies are unchecked. A second, harder search of 55 random layers found a packing over 0.1 eV lower for 3 of them, by up to 0.3 eV (16%). It moved their changes of work function, which depend strongly on the packing, by about 0.14 eV (12%) on average, and by up to 1.6 eV."], "members": [{"member": "R–COOH → RCOO* + H*", "rev-vdW-DF2": -0.62, "r²SCAN+rVV10": -0.63, "optB88-vdW": -0.61, "BEEF-vdW": -0.54}, {"member": "R–NH₂ → RNH₂*", "rev-vdW-DF2": -0.75, "r²SCAN+rVV10": -0.76, "optB88-vdW": -0.74, "BEEF-vdW": -0.71}, {"member": "R–OH → RO* + H*", "rev-vdW-DF2": -0.74, "r²SCAN+rVV10": -0.72, "optB88-vdW": -0.73, "BEEF-vdW": -0.67}, {"member": "R–PO(OH)₂ → RPO₃H* + H*", "rev-vdW-DF2": -0.08, "r²SCAN+rVV10": -0.07, "optB88-vdW": -0.07, "BEEF-vdW": -0.01}, {"member": "R–SH → RS* + H*", "rev-vdW-DF2": -0.09, "r²SCAN+rVV10": -0.04, "optB88-vdW": -0.08, "BEEF-vdW": -0.02}, {"member": "R–SO₃H → RSO₃* + H*", "rev-vdW-DF2": -0.09, "r²SCAN+rVV10": -0.07, "optB88-vdW": -0.08, "BEEF-vdW": 0.0}], "agreement": {"margin": 0.3, "all methods": {"on_each_member's_sign": {"agree": 3, "disagree": 0, "too_close_to_tell": 3}, "on_each_pair's_order": {"agree": 9, "disagree": 0, "too_close_to_tell": 6}}, "r²SCAN+rVV10 against rev-vdW-DF2": {"on_each_member's_sign": {"agree": 3, "disagree": 0, "too_close_to_tell": 3}, "on_each_pair's_order": {"agree": 9, "disagree": 0, "too_close_to_tell": 6}, "mean_difference": 0.0133, "mean_absolute_difference_as_percent_of_the_mean_size": 5.1, "mean_absolute_difference_in_changes_between_members_as_percent_of_their_mean_size": 6.9}, "optB88-vdW against rev-vdW-DF2": {"on_each_member's_sign": {"agree": 3, "disagree": 0, "too_close_to_tell": 3}, "on_each_pair's_order": {"agree": 9, "disagree": 0, "too_close_to_tell": 6}, "mean_difference": 0.01, "mean_absolute_difference_as_percent_of_the_mean_size": 2.5, "mean_absolute_difference_in_changes_between_members_as_percent_of_their_mean_size": 0.0}, "BEEF-vdW against rev-vdW-DF2": {"on_each_member's_sign": {"agree": 3, "disagree": 0, "too_close_to_tell": 3}, "on_each_pair's_order": {"agree": 9, "disagree": 0, "too_close_to_tell": 6}, "mean_difference": 0.07, "mean_absolute_difference_as_percent_of_the_mean_size": 17.7, "mean_absolute_difference_in_changes_between_members_as_percent_of_their_mean_size": 4.8}}}]}